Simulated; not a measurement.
{"material": "Fm-3m HoN(100) on Pm-3m LaAlO₃(100)", "family": "junctions of semiconductors and insulators", "design": {"substrate": "LaAlO3 Pm-3m", "film": "HoN", "fit": 1}, "method": "One abrupt interface between two stoichiometric slabs in vacuum, at 0 K, with the film strained to the substrate. Indices are on the axes of each space group's standard setting. Each crystal was relaxed beforehand in r²SCAN+rVV10 in VASP. The learned potential PET-MAD ranked its faces and endings, and with D3 chose the arrangement, and but for magnetic metals and some other magnets set the film's thinning and inner displacements and each slab's far face, which DFT holds as they are. r²SCAN+rVV10 in our DFT code (PAW, 480 eV, dipole correction) relaxed up to 6 Å on each side of the interface, and the same atoms of each slab alone, for up to three pairs of endings. The values are those of the pair with the highest work of separation less the cost of its two cuts, which is the potential's less what the bare slabs gain in DFT. Band edges are those of the unstrained bulk crystals in HSE06, plus any spin–orbit shift from r²SCAN in VASP, lined up by the atoms' potentials in each slab's middle, and followed to the interface along any field there.", "check_against_measurements": {"summary": "The valence offsets were compared with published measurements on 103 pairs, whatever face was measured, and the conduction offsets on 40, many of them derived from measured gaps. They were 0.91 and 0.93 eV off (root mean square). Half of the valence offsets were within 0.38 eV, but 19 missed by over 1 eV, and the worst by 3.9 eV. Sorted afterwards, those with a face that is said to be made neutral by a partly filled plane, or with a warning of a field, did no better than predicting no change, and those with a gap of over 6 eV were about 1.2 eV off. The work and the dipole are unchecked. About a fifth of the library was added after this comparison: most of its magnets, ordered alloys and semimetals, every crystal of over 24 atoms, and those with Pr, Nd or a noble gas.", "properties": {"valence offset": {"bar": "missed, with a mean error in a change of 0.92 eV, against a bar of 0.35 and 1.76 for predicting no change", "least_change_taken_as_resolved": "0.95 eV"}, "conduction offset": {"bar": "missed, with a mean error in a change of 0.70 eV, against a bar of 0.35 and 1.42 for predicting no change", "least_change_taken_as_resolved": "0.95 eV"}}}, "known_limit": "Where our DFT code holds a lanthanide's 4f shell in the core, it uses pslibrary's PAW files with an added f projector. That projector was set by agreement with VASP, so a repeat in VASP isn't wholly independent.", "warnings": ["The 4f electrons of Ho are held in the core, as for a trivalent atom, by pslibrary's PAW files with an added f projector that was set by agreement with VASP.", "Nothing tests how far the two crystals would react in time, or whether this interface could be grown. Other faces, endings or oxygen contents can give very different values."], "caution": "Some of these results are doubtful; see the notes after them.", "substrate": {"formula": "LaAlO3", "space_group": "Pm-3m", "lattice_lengths_A": [3.775, 3.775, 3.775], "face": "(100)", "cells_in_the_ending": 4, "outer_planes_before_relaxing": "Al₄O₇, La₄O₄ at 1.9 Å", "on_the_relaxed_bare_face": "each element's outermost atom lies at a depth of 0.0 Å for O, 0.1 Å for Al and 1.9 Å for La", "hse06_gap_eV": 4.87, "r2scan_rvv10_gap_without_spin_orbit_coupling_eV": 4.0, "spin_orbit_coupling_included": true, "bare_ionisation_energy_eV": 7.07, "bare_electron_affinity_eV": 2.2}, "film": {"formula": "HoN", "space_group": "Fm-3m", "lattice_lengths_A": [4.844, 4.844, 4.844], "face": "(100)", "cells_in_the_ending": 1, "outer_planes_before_relaxing": "HoN, HoN at 2.4 Å", "on_the_relaxed_bare_face": "each element's outermost atom lies at a depth of 0.0 Å for Ho and 0.0 Å for N", "note": "The lattice lengths are the unstrained crystal's, and the bare levels the strained film's.", "hse06_gap_eV": 0.83, "r2scan_rvv10_gap_without_spin_orbit_coupling_eV": 0.37, "spin_orbit_coupling_included": true, "bare_ionisation_energy_eV": 3.69, "bare_electron_affinity_eV": 2.86}, "fit": "5 cells of HoN(100) on 4 of LaAlO₃(100), with [031] along [010], in 57.0 Å² and 200 atoms; the film is strained by −1.4% and −1.4% in the plane and +0.8% along its normal", "values": {"valence_offset_eV": 3.14, "conduction_offset_eV": -0.89, "work_of_separation_J_per_m2": 1.4, "shortest_distance_across_A": 1.98, "interface_dipole_eV": -0.23, "alignment": "straddling (type I), with the lower conduction edge in HoN and the higher valence edge in HoN"}, "standard_errors": {}, "definitions": {"valence_offset_eV": "The film's valence edge less the substrate's.", "conduction_offset_eV": "The film's conduction edge less the substrate's.", "work_of_separation_J_per_m2": "The energy to part the interface into two relaxed slabs, with the film still strained.", "shortest_distance_across_A": "The shortest distance between an atom of the substrate and one of the film.", "interface_dipole_eV": "How far joining raises the film's levels against the substrate's, from where a common vacuum level puts them."}, "search": ["the learned potential PET-MAD, with D3's dispersion, relaxed 30 placings of 3 pairs of endings, and has a work of separation of 1.56 J/m² for this one", "LaAlO₃(100) is made neutral by a partly filled outer plane, and ends, before relaxing and in 4 cells of its face, in Al₄O₇, La₄O₄ at 1.9 Å", "HoN ends, before relaxing and in one cell of its face, in HoN, HoN at 2.4 Å", "the potential has no spin, and was given Y in place of Ho"], "other_endings": ["in the same DFT with LaAlO₃ ending in O, La₄O₄ at 1.9 Å, which ranks 0.48 J/m² behind: valence offset +2.65 eV, conduction offset −1.39 eV, dipole +0.13 eV and work of separation 0.91 J/m², with a bare ionisation energy of 6.21 eV for LaAlO₃ and Ho–O nearest across (its joined cell's furthest atom, of O, moved 0.77 Å)", "in the same DFT with LaAlO₃ ending in La₂O₂, Al₄O₈ at 1.9 Å, which ranks 0.57 J/m² behind: valence offset +2.13 eV, conduction offset −1.91 eV, dipole +0.86 eV and work of separation 1.01 J/m², with a bare ionisation energy of 4.96 eV for LaAlO₃ and Ho–O nearest across (its joined cell's furthest atom, of Ho, moved 0.38 Å)"], "bonding": "shortest distance across 1.98 Å (N–Al, the film's atom first); contacts within 1.17 times their covalent radii and 0.7 Å of both atoms' shortest: N–Al 3.5 per nm² at 1.98 Å, Ho–O 12.3 per nm² at 2.35–2.96 Å, Ho–Al 3.5 per nm² at 3.02 Å", "structure": {"cell_A": [[7.55, 0.0, 0.0], [0.0, 7.55, 0.0], [0.0, 0.0, 56.0]], "symbols": "O La O La O La O La O Al O O Al O O Al O O Al O O La O La O La O La O Al O O Al O O Al O O Al O O La O La O La O La O Al O O Al O O Al O O Al O O La O La O La O La O Al O O Al O O Al O O Al O O La O La O La O La O Al O O Al O Al O O Al O O Ho N Ho N Ho N Ho N Ho N Ho N Ho N Ho N Ho N Ho N Ho N Ho N Ho N Ho N Ho N Ho N Ho N Ho N Ho N Ho N Ho N Ho N Ho N Ho N Ho N Ho N Ho N Ho N Ho N Ho N Ho N Ho N Ho N Ho N Ho N Ho N Ho N Ho N Ho N Ho N Ho N Ho N Ho N Ho N Ho N Ho N Ho N Ho N Ho N Ho N", "substrate_atoms": 100, "positions_from_the_learned_potential_A": [[5.66, 3.78, 6.52], [7.52, 7.55, 8.1], [5.66, 6.03, 7.98], [7.4, 3.78, 7.82], [5.66, 1.52, 7.98], [3.81, 7.55, 8.1], [1.88, 5.67, 7.83], [3.93, 3.77, 7.82], [1.89, 1.88, 7.83], [5.66, 5.68, 9.84], [7.55, 5.67, 9.82], [5.66, 7.55, 10.1], [5.66, 1.86, 9.84], [7.55, 1.87, 9.81], [5.66, 3.77, 9.61], [1.89, 5.62, 9.76], [3.77, 5.67, 9.81], [1.89, 0.0, 9.8], [1.89, 1.93, 9.76], [3.77, 1.87, 9.81], [1.89, 3.77, 9.9], [0.03, 0.0, 11.73], [5.66, 5.54, 11.71], [0.01, 3.78, 11.7], [5.66, 2.01, 11.71], [3.74, 0.0, 11.73], [1.89, 5.69, 11.71], [3.76, 3.78, 11.7], [1.89, 1.85, 11.71], [5.66, 5.66, 13.6], [0.0, 5.66, 13.6], [5.66, 0.0, 13.6], [5.66, 1.89, 13.6], [0.0, 1.89, 13.6], [5.66, 3.77, 13.6], [1.89, 5.66, 13.6], [3.77, 5.66, 13.6], [1.89, 0.0, 13.6], [1.89, 1.89, 13.6], [3.77, 1.89, 13.6], [1.89, 3.77, 13.6], [0.0, 0.0, 15.49], [5.66, 5.66, 15.49], [0.0, 3.77, 15.49], [5.66, 1.89, 15.49], [3.77, 0.0, 15.49], [1.89, 5.66, 15.49], [3.77, 3.77, 15.49], [1.89, 1.89, 15.49], [5.66, 5.66, 17.37], [0.0, 5.66, 17.37], [5.66, 0.0, 17.37], [5.66, 1.89, 17.37], [0.0, 1.89, 17.37], [5.66, 3.77, 17.37], [1.89, 5.66, 17.37], [3.77, 5.66, 17.37], [1.89, 0.0, 17.37], [1.89, 1.89, 17.37], [3.77, 1.89, 17.37], [1.89, 3.77, 17.37], [0.0, 0.0, 19.26], [5.66, 5.66, 19.26], [0.0, 3.77, 19.26], [5.66, 1.89, 19.26], [3.77, 0.0, 19.26], [1.89, 5.66, 19.26], [3.77, 3.77, 19.26], [1.89, 1.89, 19.26], [5.67, 5.63, 21.13], [0.02, 5.68, 21.17], [5.67, 7.55, 21.27], [5.66, 1.92, 21.13], [0.04, 1.87, 21.19], [5.66, 3.78, 20.98], [1.87, 5.66, 21.13], [3.74, 5.69, 21.2], [1.88, 7.55, 21.16], [1.91, 1.89, 21.13], [3.76, 1.85, 21.16], [1.9, 3.78, 21.22], [0.13, 0.02, 23.01], [5.65, 5.39, 22.97], [0.11, 3.74, 23.07], [5.68, 2.16, 22.96], [3.63, 7.53, 23.03], [1.82, 5.74, 23.16], [3.67, 3.81, 23.06], [1.95, 1.82, 23.15], [5.61, 5.83, 24.66], [7.27, 5.5, 25.01], [5.66, 0.0, 24.55], [5.72, 1.73, 24.65], [7.31, 2.26, 25.04], [1.52, 5.58, 25.24], [4.01, 5.3, 25.03], [1.9, 0.01, 25.13], [2.26, 1.97, 25.25], [4.06, 2.06, 25.01], [1.89, 3.77, 24.94], [1.14, 5.29, 49.48], [3.41, 4.53, 49.42], [1.9, 0.0, 47.06], [1.14, 5.29, 47.07], [1.14, 5.29, 44.58], [1.9, 0.01, 44.58], [1.9, 0.01, 42.13], [1.14, 5.29, 42.13], [1.14, 5.29, 39.69], [3.41, 4.54, 39.69], [1.9, 0.01, 37.25], [1.14, 5.29, 37.25], [1.14, 5.29, 34.81], [1.9, 0.01, 34.81], [1.9, 0.01, 32.37], [1.14, 5.29, 32.37], [1.18, 5.26, 29.87], [1.9, 0.01, 29.91], [1.9, 0.0, 27.5], [1.28, 5.35, 27.25], [2.65, 2.27, 49.48], [4.92, 1.51, 49.42], [3.41, 4.53, 47.06], [2.65, 2.27, 47.07], [2.65, 2.27, 44.58], [3.41, 4.54, 44.58], [3.41, 4.54, 42.13], [2.65, 2.27, 42.13], [2.65, 2.27, 39.69], [4.92, 1.52, 39.69], [3.41, 4.54, 37.25], [2.65, 2.27, 37.25], [2.65, 2.27, 34.81], [3.41, 4.54, 34.81], [3.41, 4.54, 32.37], [2.65, 2.27, 32.37], [2.62, 2.3, 29.87], [3.39, 4.51, 29.91], [3.52, 4.53, 27.19], [2.5, 2.21, 27.25], [5.67, 3.78, 49.48], [0.39, 3.02, 49.42], [6.43, 6.04, 47.06], [5.67, 3.78, 47.07], [5.67, 3.78, 44.58], [6.43, 6.05, 44.58], [6.43, 6.05, 42.13], [5.67, 3.78, 42.13], [5.67, 3.78, 39.69], [0.39, 3.03, 39.69], [6.43, 6.05, 37.25], [5.67, 3.78, 37.25], [5.67, 3.78, 34.81], [6.43, 6.05, 34.81], [6.43, 6.05, 32.37], [5.67, 3.78, 32.37], [5.67, 3.78, 29.87], [6.47, 6.04, 29.89], [6.46, 6.1, 27.54], [5.67, 3.78, 27.56], [7.18, 0.76, 49.48], [1.9, 0.0, 49.42], [0.39, 3.02, 47.06], [7.18, 0.76, 47.07], [7.18, 0.76, 44.58], [0.39, 3.03, 44.58], [0.39, 3.03, 42.13], [7.18, 0.76, 42.13], [7.18, 0.76, 39.69], [1.9, 0.01, 39.69], [0.39, 3.03, 37.25], [7.18, 0.76, 37.25], [7.18, 0.76, 34.81], [0.39, 3.03, 34.81], [0.39, 3.03, 32.37], [7.18, 0.76, 32.37], [7.19, 0.79, 29.91], [0.4, 3.06, 29.91], [0.27, 3.02, 27.19], [7.12, 0.76, 27.65], [4.16, 6.8, 49.48], [6.43, 6.04, 49.42], [4.92, 1.51, 47.06], [4.16, 6.8, 47.07], [4.16, 6.8, 44.58], [4.92, 1.52, 44.58], [4.92, 1.52, 42.13], [4.16, 6.8, 42.13], [4.16, 6.8, 39.69], [6.43, 6.05, 39.69], [4.92, 1.52, 37.25], [4.16, 6.8, 37.25], [4.16, 6.8, 34.81], [4.92, 1.52, 34.81], [4.92, 1.52, 32.37], [4.16, 6.8, 32.37], [4.15, 6.77, 29.91], [4.87, 1.53, 29.89], [4.89, 1.45, 27.54], [4.23, 6.8, 27.64]], "relaxed_positions_A": [[5.66, 3.78, 6.52], [7.52, 7.55, 8.1], [5.66, 6.03, 7.98], [7.4, 3.78, 7.82], [5.66, 1.52, 7.98], [3.81, 7.55, 8.1], [1.88, 5.67, 7.83], [3.93, 3.77, 7.82], [1.89, 1.88, 7.83], [5.66, 5.68, 9.84], [7.55, 5.67, 9.82], [5.66, 7.55, 10.1], [5.66, 1.86, 9.84], [7.55, 1.87, 9.81], [5.66, 3.77, 9.61], [1.89, 5.62, 9.76], [3.77, 5.67, 9.81], [1.89, 0.0, 9.8], [1.89, 1.93, 9.76], [3.77, 1.87, 9.81], [1.89, 3.77, 9.9], [0.03, 0.0, 11.73], [5.66, 5.54, 11.71], [0.01, 3.78, 11.7], [5.66, 2.01, 11.71], [3.74, 0.0, 11.73], [1.89, 5.69, 11.71], [3.76, 3.78, 11.7], [1.89, 1.85, 11.71], [5.66, 5.66, 13.6], [0.0, 5.66, 13.6], [5.66, 0.0, 13.6], [5.66, 1.89, 13.6], [0.0, 1.89, 13.6], [5.66, 3.77, 13.6], [1.89, 5.66, 13.6], [3.77, 5.66, 13.6], [1.89, 0.0, 13.6], [1.89, 1.89, 13.6], [3.77, 1.89, 13.6], [1.89, 3.77, 13.6], [0.0, 0.0, 15.49], [5.66, 5.66, 15.49], [0.0, 3.77, 15.49], [5.66, 1.89, 15.49], [3.77, 0.0, 15.49], [1.89, 5.66, 15.49], [3.77, 3.77, 15.49], [1.89, 1.89, 15.49], [5.66, 5.66, 17.37], [0.0, 5.66, 17.37], [5.66, 0.0, 17.37], [5.66, 1.89, 17.37], [0.0, 1.89, 17.37], [5.66, 3.77, 17.37], [1.89, 5.66, 17.37], [3.77, 5.66, 17.37], [1.89, 0.0, 17.37], [1.89, 1.89, 17.37], [3.77, 1.89, 17.37], [1.89, 3.77, 17.37], [0.0, 0.0, 19.26], [5.66, 5.66, 19.26], [0.0, 3.77, 19.26], [5.66, 1.89, 19.26], [3.77, 0.0, 19.26], [1.89, 5.66, 19.26], [3.77, 3.77, 19.26], [1.89, 1.89, 19.26], [5.66, 5.63, 21.14], [0.01, 5.68, 21.16], [5.67, 7.55, 21.27], [5.66, 1.92, 21.14], [0.03, 1.88, 21.17], [5.65, 3.78, 20.97], [1.87, 5.67, 21.14], [3.75, 5.69, 21.18], [1.88, 7.55, 21.14], [1.9, 1.88, 21.14], [3.77, 1.85, 21.16], [1.9, 3.78, 21.21], [0.14, 0.02, 23.06], [5.63, 5.38, 22.98], [0.11, 3.74, 23.09], [5.7, 2.17, 22.98], [3.63, 7.53, 23.07], [1.84, 5.75, 23.13], [3.67, 3.81, 23.09], [1.94, 1.8, 23.12], [5.6, 5.82, 24.68], [7.28, 5.51, 24.98], [5.66, 0.0, 24.54], [5.72, 1.73, 24.67], [7.31, 2.28, 25.06], [1.51, 5.57, 25.3], [4.01, 5.28, 25.05], [1.89, 0.01, 25.13], [2.27, 1.99, 25.3], [4.04, 2.05, 24.98], [1.89, 3.77, 24.91], [1.14, 5.28, 49.42], [3.4, 4.53, 49.37], [1.9, 0.0, 47.01], [1.14, 5.29, 47.02], [1.14, 5.29, 44.52], [1.9, 0.0, 44.52], [1.9, 0.0, 42.08], [1.14, 5.29, 42.08], [1.14, 5.29, 39.64], [3.41, 4.53, 39.64], [1.9, 0.0, 37.2], [1.14, 5.29, 37.2], [1.14, 5.29, 34.76], [1.9, 0.0, 34.76], [1.9, 0.0, 32.32], [1.14, 5.29, 32.32], [1.17, 5.26, 29.87], [1.9, 0.0, 29.88], [1.9, 0.0, 27.52], [1.28, 5.35, 27.25], [2.65, 2.26, 49.42], [4.91, 1.51, 49.37], [3.41, 4.53, 47.01], [2.65, 2.27, 47.02], [2.65, 2.27, 44.52], [3.41, 4.53, 44.52], [3.41, 4.53, 42.08], [2.65, 2.27, 42.08], [2.65, 2.27, 39.64], [4.92, 1.51, 39.64], [3.41, 4.53, 37.2], [2.65, 2.27, 37.2], [2.65, 2.27, 34.76], [3.41, 4.53, 34.76], [3.41, 4.53, 32.32], [2.65, 2.27, 32.32], [2.62, 2.3, 29.87], [3.39, 4.51, 29.87], [3.53, 4.55, 27.24], [2.51, 2.2, 27.26], [5.67, 3.77, 49.42], [0.38, 3.02, 49.37], [6.43, 6.04, 47.01], [5.67, 3.78, 47.02], [5.67, 3.78, 44.52], [6.43, 6.04, 44.52], [6.43, 6.04, 42.08], [5.67, 3.78, 42.08], [5.67, 3.78, 39.64], [0.39, 3.02, 39.64], [6.43, 6.04, 37.2], [5.67, 3.78, 37.2], [5.67, 3.78, 34.76], [6.43, 6.04, 34.76], [6.43, 6.04, 32.32], [5.67, 3.78, 32.32], [5.67, 3.78, 29.86], [6.47, 6.03, 29.87], [6.45, 6.1, 27.56], [5.67, 3.78, 27.56], [7.18, 0.75, 49.42], [1.89, 0.0, 49.37], [0.39, 3.02, 47.01], [7.18, 0.76, 47.02], [7.18, 0.76, 44.52], [0.39, 3.02, 44.52], [0.39, 3.02, 42.08], [7.18, 0.76, 42.08], [7.18, 0.76, 39.64], [1.9, 0.0, 39.64], [0.39, 3.02, 37.2], [7.18, 0.76, 37.2], [7.18, 0.76, 34.76], [0.39, 3.02, 34.76], [0.39, 3.02, 32.32], [7.18, 0.76, 32.32], [7.19, 0.78, 29.9], [0.4, 3.05, 29.87], [0.25, 3.01, 27.24], [7.11, 0.75, 27.63], [4.16, 6.79, 49.42], [6.42, 6.04, 49.37], [4.92, 1.51, 47.01], [4.16, 6.8, 47.02], [4.16, 6.8, 44.52], [4.92, 1.51, 44.52], [4.92, 1.51, 42.08], [4.16, 6.8, 42.08], [4.16, 6.8, 39.64], [6.43, 6.04, 39.64], [4.92, 1.51, 37.2], [4.16, 6.8, 37.2], [4.16, 6.8, 34.76], [4.92, 1.51, 34.76], [4.92, 1.51, 32.32], [4.16, 6.8, 32.32], [4.15, 6.77, 29.9], [4.87, 1.53, 29.86], [4.89, 1.45, 27.56], [4.23, 6.8, 27.63]], "largest_force_eV_per_A": 0.064}, "notes_on_the_results": {"warnings": ["LaAlO₃'s bare levels, and so the dipole, are those of its partly filled plane, and may be far from a real surface's. So may the line-up, where the crystals hardly bond.", "The crystals have begun to react or mix, and the values include that. These atoms have lost at least half of their shortest bonds to their own crystal, and are bonded to the other: 2 O of LaAlO₃ (from Al to Ho)."]}, "run_times": ["structure search with the learned potential PET-MAD and D3 (200 atoms): 675 s on 16 vCPUs (AMD EPYC).", "r²SCAN+rVV10 potentials and edges of a bulk crystal in our DFT code, 2 runs (2 to 5 atoms): 4 to 5 s each on 16 vCPUs (AMD EPYC).", "HSE06 band edges of a bulk crystal in our DFT code (5 atoms): 5 s on 16 vCPUs (AMD EPYC).", "HSE06 band edges of a bulk crystal in our DFT code (2 atoms): 7 s on 16 vCPUs (AMD EPYC).", "r²SCAN+rVV10 relaxation of a slab in our DFT code, 7 runs (100 to 200 atoms): 77 to 1,323 s each on 16 vCPUs (AMD EPYC, Intel Xeon).", "r²SCAN+rVV10 single point of a slab in our DFT code, 7 runs (100 to 200 atoms): 63 to 787 s each on 16 vCPUs (AMD EPYC, Intel Xeon)."]}